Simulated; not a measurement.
{"material": "R-3m LaCuO₂(01-12) on Pca2₁ CoAsS(010)", "family": "junctions of semiconductors and insulators", "design": {"substrate": "CoAsS", "film": "LaCuO2", "fit": 1}, "method": "One abrupt interface between two stoichiometric slabs in vacuum, at 0 K, with the film strained to the substrate. Indices are on the axes of each space group's standard setting. Each crystal was relaxed beforehand in r²SCAN+rVV10 in VASP. The learned potential PET-MAD ranked its faces and endings, and with D3 chose the arrangement, and but for magnetic metals and some other magnets set the film's thinning and inner displacements and each slab's far face, which DFT holds as they are. r²SCAN+rVV10 in our DFT code (PAW, 480 eV, dipole correction) relaxed up to 6 Å on each side of the interface, and the same atoms of each slab alone, for up to three pairs of endings. The values are those of the pair with the highest work of separation less the cost of its two cuts, which is the potential's less what the bare slabs gain in DFT. Band edges are those of the unstrained bulk crystals in HSE06, plus any spin–orbit shift from r²SCAN in VASP, lined up by the atoms' potentials in each slab's middle, and followed to the interface along any field there.", "check_against_measurements": {"summary": "The valence offsets were compared with published measurements on 103 pairs, whatever face was measured, and the conduction offsets on 40, many of them derived from measured gaps. They were 0.91 and 0.93 eV off (root mean square). Half of the valence offsets were within 0.38 eV, but 19 missed by over 1 eV, and the worst by 3.9 eV. Sorted afterwards, those with a face that is said to be made neutral by a partly filled plane, or with a warning of a field, did no better than predicting no change, and those with a gap of over 6 eV were about 1.2 eV off. The work and the dipole are unchecked. About a fifth of the library was added after this comparison: most of its magnets, ordered alloys and semimetals, every crystal of over 24 atoms, and those with Pr, Nd or a noble gas.", "properties": {"valence offset": {"bar": "missed, with a mean error in a change of 0.92 eV, against a bar of 0.35 and 1.76 for predicting no change", "least_change_taken_as_resolved": "0.95 eV"}, "conduction offset": {"bar": "missed, with a mean error in a change of 0.70 eV, against a bar of 0.35 and 1.42 for predicting no change", "least_change_taken_as_resolved": "0.95 eV"}}}, "known_limit": "Our DFT code often warns that a k-mesh, which is shifted off Γ, lacks the crystal's symmetry. For 107 bulk crystals with that warning, the HSE06 gaps were within 0.1 eV of VASP's. Its effect on the slabs is untested.", "warnings": ["Nothing tests how far the two crystals would react in time, or whether this interface could be grown. Other faces, endings or oxygen contents can give very different values."], "substrate": {"formula": "CoAsS", "space_group": "Pca2_1", "lattice_lengths_A": [5.544, 5.55, 5.539], "face": "(010)", "cells_in_the_ending": 1, "outer_planes_before_relaxing": "S₂, Co₂ at 0.6 Å, As₂ at 1.3 Å, As₂ at 2.8 Å", "on_the_relaxed_bare_face": "each element's outermost atom lies at a depth of 0.0 Å for S, 0.7 Å for Co and 1.2 Å for As", "hse06_gap_eV": 1.78, "r2scan_rvv10_gap_without_spin_orbit_coupling_eV": 1.12, "spin_orbit_coupling_included": true, "bare_ionisation_energy_eV": 6.12, "bare_electron_affinity_eV": 4.33}, "film": {"formula": "LaCuO2", "space_group": "R-3m", "lattice_lengths_A": [3.832, 3.832, 16.906], "face": "(01-12)", "cells_in_the_ending": 1, "outer_planes_before_relaxing": "O, LaCu at 0.7 Å, O at 1.3 Å", "on_the_relaxed_bare_face": "each element's outermost atom lies at a depth of 0.0 Å for O, 0.6 Å for La and 0.7 Å for Cu", "note": "The lattice lengths are the unstrained crystal's, and the bare levels the strained film's.", "hse06_gap_eV": 3.82, "r2scan_rvv10_gap_without_spin_orbit_coupling_eV": 2.72, "spin_orbit_coupling_included": true, "bare_ionisation_energy_eV": 5.42, "bare_electron_affinity_eV": 1.6}, "fit": "4 cells of LaCuO₂(01-12) on 3 of CoAsS(010), with [2-1-10] along [101], in 92.1 Å² and 240 atoms; the film is strained by +2.2% and −2.9% in the plane and +0.8% along its normal", "values": {"valence_offset_eV": -0.4, "conduction_offset_eV": 1.63, "work_of_separation_J_per_m2": 0.83, "shortest_distance_across_A": 2.05, "interface_dipole_eV": -1.1, "alignment": "straddling (type I), with the lower conduction edge in CoAsS and the higher valence edge in CoAsS"}, "standard_errors": {}, "definitions": {"valence_offset_eV": "The film's valence edge less the substrate's.", "conduction_offset_eV": "The film's conduction edge less the substrate's.", "work_of_separation_J_per_m2": "The energy to part the interface into two relaxed slabs, with the film still strained.", "shortest_distance_across_A": "The shortest distance between an atom of the substrate and one of the film.", "interface_dipole_eV": "How far joining raises the film's levels against the substrate's, from where a common vacuum level puts them."}, "search": ["the learned potential PET-MAD, with D3's dispersion, relaxed 32 placings, and has a work of separation of 0.94 J/m² for this one", "CoAsS ends, before relaxing and in one cell of its face, in S₂, Co₂ at 0.6 Å, As₂ at 1.3 Å, As₂ at 2.8 Å", "LaCuO₂ ends, before relaxing and in one cell of its face, in O, LaCu at 0.7 Å, O at 1.3 Å"], "other_endings": [], "bonding": "shortest distance across 2.05 Å (O–Co, the film's atom first); contacts within 1.17 times their covalent radii and 0.7 Å of both atoms' shortest: O–Co 2.2 per nm² at 2.05 Å, Cu–S 1.1 per nm² at 2.67 Å, La–S 5.4 per nm² at 2.90–3.42 Å, La–As 1.1 per nm² at 3.70 Å, La–Co 1.1 per nm² at 3.76 Å", "structure": {"cell_A": [[5.539, 5.544, 0.0], [-11.077, 5.544, 0.0], [0.0, 0.0, 53.76]], "symbols": "S S Co Co As As As As Co Co S S S S Co Co As As As As Co Co S S S S Co Co As As As As Co Co S S S S Co Co As As As As Co Co S S S S Co Co As As As As Co Co S S S S Co Co As As As As Co Co S S S S Co Co As As As As Co Co S S S S Co Co As As As As Co Co S S S S Co Co As As As As Co Co S S S S Co Co As As As As Co Co S S S S Co Co As As As As Co Co S S S S Co Co As As As As Co Co S S O La Cu O O La Cu O O La Cu O O La Cu O O La Cu O O La Cu O O La Cu O O La Cu O O La Cu O O La Cu O O La Cu O O La Cu O O La Cu O O La Cu O O La Cu O O La Cu O O La Cu O O La Cu O O La Cu O O La Cu O O La Cu O O La Cu O O La Cu O O La Cu O", "substrate_atoms": 144, "positions_from_the_learned_potential_A": [[-7.56, 4.84, 7.31], [-4.8, 9.02, 7.31], [-5.57, 10.98, 7.99], [-2.8, 8.42, 7.99], [-3.44, 6.22, 8.5], [-0.67, 7.64, 8.5], [-6.21, 4.87, 10.06], [-3.44, 8.99, 10.06], [-2.77, 5.59, 10.76], [-5.54, 8.27, 10.76], [-4.86, 6.21, 11.35], [-2.09, 7.65, 11.35], [-7.64, 4.89, 12.8], [-4.87, 8.97, 12.8], [-5.54, 11.06, 13.41], [-2.77, 8.34, 13.41], [-3.42, 6.21, 14.13], [-0.65, 7.65, 14.13], [-6.19, 4.88, 15.57], [-3.42, 8.98, 15.57], [-2.77, 5.57, 16.29], [-5.54, 8.29, 16.29], [-4.87, 6.2, 16.9], [-2.1, 7.66, 16.9], [-7.64, 4.89, 18.35], [-4.87, 8.97, 18.35], [-5.54, 11.06, 18.96], [-2.77, 8.34, 18.96], [-3.42, 6.21, 19.68], [-0.65, 7.65, 19.68], [-6.19, 4.88, 21.12], [-3.42, 8.98, 21.12], [-2.77, 5.57, 21.84], [-5.54, 8.29, 21.84], [-4.87, 6.2, 22.45], [-2.1, 7.66, 22.45], [-7.63, 4.88, 23.88], [-4.88, 8.99, 23.89], [-5.56, 11.05, 24.51], [-2.79, 8.37, 24.46], [-3.44, 6.22, 25.14], [-0.66, 7.64, 25.15], [-6.2, 4.86, 26.71], [-3.46, 9.0, 26.69], [-2.8, 5.63, 27.22], [-5.57, 8.22, 27.26], [-4.79, 6.24, 27.88], [-2.04, 7.6, 27.77], [3.51, 4.84, 7.31], [0.74, 3.47, 7.31], [-0.03, 5.44, 7.99], [2.74, 2.87, 7.99], [-8.97, 6.22, 8.5], [-6.21, 7.64, 8.5], [-6.21, 10.41, 10.06], [2.1, 3.44, 10.06], [-8.31, 5.59, 10.76], [-0.01, 2.73, 10.76], [-10.4, 6.21, 11.35], [-7.63, 7.65, 11.35], [3.44, 4.89, 12.8], [0.67, 3.43, 12.8], [0.0, 5.52, 13.41], [2.77, 2.8, 13.41], [-8.96, 6.21, 14.13], [-6.19, 7.65, 14.13], [-6.19, 10.42, 15.57], [2.12, 3.44, 15.57], [-8.3, 5.57, 16.29], [0.0, 2.74, 16.29], [-10.41, 6.2, 16.9], [-7.64, 7.66, 16.9], [3.44, 4.89, 18.35], [0.67, 3.43, 18.35], [0.0, 5.52, 18.96], [2.77, 2.8, 18.96], [-8.96, 6.21, 19.68], [-6.19, 7.65, 19.68], [-6.19, 10.42, 21.12], [2.12, 3.44, 21.12], [-8.3, 5.57, 21.84], [0.0, 2.74, 21.84], [-10.41, 6.2, 22.45], [-7.64, 7.66, 22.45], [3.42, 4.9, 23.93], [0.67, 3.43, 23.93], [0.01, 5.5, 24.52], [2.76, 2.82, 24.51], [-8.97, 6.22, 25.17], [-6.2, 7.63, 25.18], [4.85, 4.86, 26.74], [2.11, 3.44, 26.79], [-8.32, 5.6, 27.25], [0.0, 2.7, 27.45], [-10.31, 6.15, 27.89], [-7.53, 7.56, 27.93], [-2.03, 4.84, 7.31], [-4.8, 3.47, 7.31], [-5.57, 5.44, 7.99], [-2.8, 2.87, 7.99], [2.1, 6.22, 8.5], [-0.67, 2.1, 8.5], [-0.67, 4.87, 10.06], [-3.44, 3.44, 10.06], [2.76, 5.59, 10.76], [-0.01, 8.27, 10.76], [0.68, 6.21, 11.35], [-2.09, 2.11, 11.35], [-2.1, 4.89, 12.8], [-4.87, 3.43, 12.8], [-5.54, 5.52, 13.41], [-2.77, 2.8, 13.41], [2.12, 6.21, 14.13], [-0.65, 2.11, 14.13], [-0.65, 4.88, 15.57], [-3.42, 3.44, 15.57], [2.77, 5.57, 16.29], [0.0, 8.29, 16.29], [0.67, 6.2, 16.9], [-2.1, 2.12, 16.9], [-2.1, 4.89, 18.35], [-4.87, 3.43, 18.35], [-5.54, 5.52, 18.96], [-2.77, 2.8, 18.96], [2.12, 6.21, 19.68], [-0.65, 2.11, 19.68], [-0.65, 4.88, 21.12], [-3.42, 3.44, 21.12], [2.77, 5.57, 21.84], [0.0, 8.29, 21.84], [0.67, 6.2, 22.45], [-2.1, 2.12, 22.45], [-2.08, 4.87, 23.9], [-4.85, 3.43, 23.89], [-5.55, 5.5, 24.47], [-2.76, 2.81, 24.52], [2.12, 6.21, 25.28], [-0.65, 2.12, 25.27], [-0.66, 4.88, 26.79], [-3.44, 3.47, 26.74], [2.75, 5.64, 27.47], [-0.04, 8.23, 27.23], [0.66, 6.31, 28.04], [-2.09, 2.17, 28.02], [-10.41, 5.3, 46.45], [4.01, 4.73, 45.92], [-3.7, 9.68, 45.8], [-5.27, 5.71, 45.24], [4.08, 4.66, 43.59], [-2.39, 8.36, 42.87], [-5.83, 9.04, 42.88], [-4.67, 7.87, 42.18], [-2.29, 8.25, 40.45], [-4.57, 7.78, 39.77], [-10.8, 5.7, 39.76], [-6.85, 7.31, 39.08], [-4.5, 7.7, 37.34], [-4.02, 10.0, 36.65], [-3.33, 6.53, 36.65], [-6.3, 9.53, 35.97], [-3.9, 9.86, 34.25], [-6.18, 9.38, 33.52], [-2.67, 8.72, 33.63], [-4.32, 4.72, 32.91], [-6.17, 9.52, 31.11], [-1.43, 7.49, 30.6], [-4.9, 8.27, 30.82], [-3.7, 6.98, 30.73], [-3.49, 3.92, 46.45], [-5.68, 3.34, 45.92], [-2.31, 2.75, 45.8], [1.65, 4.32, 45.24], [-5.62, 3.28, 43.59], [-1.0, 1.43, 42.87], [1.09, 7.65, 42.88], [2.25, 6.49, 42.18], [-0.9, 1.32, 40.45], [2.35, 6.4, 39.77], [-3.88, 4.31, 39.76], [0.07, 5.92, 39.08], [2.42, 6.31, 37.34], [-2.64, 3.07, 36.65], [3.6, 5.15, 36.65], [-4.92, 2.6, 35.97], [-2.45, 2.98, 34.3], [-4.69, 2.4, 33.53], [-1.29, 1.79, 33.67], [2.6, 3.34, 32.83], [-4.52, 2.28, 31.18], [-0.37, 0.74, 30.54], [1.97, 6.57, 30.27], [3.1, 5.36, 29.42], [-7.64, 8.08, 46.45], [1.25, 1.95, 45.92], [-6.47, 6.91, 45.8], [-2.5, 8.48, 45.24], [1.31, 1.89, 43.59], [-5.16, 5.59, 42.87], [-8.6, 6.27, 42.88], [-7.44, 5.1, 42.18], [-5.05, 5.48, 40.45], [-7.34, 5.01, 39.77], [-8.03, 8.47, 39.76], [-4.08, 10.08, 39.08], [-7.27, 4.92, 37.34], [-6.79, 7.23, 36.65], [-6.1, 3.76, 36.65], [-9.07, 6.75, 35.97], [-6.66, 7.09, 34.25], [-8.94, 6.58, 33.51], [-5.5, 5.89, 33.59], [-1.46, 7.56, 33.0], [-9.11, 6.55, 31.1], [-4.24, 4.74, 30.52], [-7.82, 5.37, 30.63], [-6.49, 4.22, 30.34], [-0.72, 6.69, 46.45], [-2.91, 6.11, 45.92], [0.46, 5.53, 45.8], [-1.12, 1.55, 45.24], [-2.85, 6.05, 43.59], [1.76, 4.2, 42.87], [-1.68, 4.88, 42.88], [-0.52, 3.72, 42.18], [1.87, 4.09, 40.45], [-0.42, 3.62, 39.77], [-1.11, 7.09, 39.76], [-2.7, 3.15, 39.08], [-0.35, 3.54, 37.34], [0.13, 5.84, 36.65], [0.83, 2.37, 36.65], [-2.15, 5.37, 35.97], [0.3, 5.66, 34.28], [-2.03, 5.27, 33.54], [1.44, 4.49, 33.56], [-0.2, 0.62, 32.92], [-1.81, 5.06, 31.2], [2.62, 3.29, 30.43], [-0.63, 4.08, 30.3], [0.47, 2.98, 29.4]], "relaxed_positions_A": [[-7.56, 4.84, 7.31], [-4.8, 9.02, 7.31], [-5.57, 10.98, 7.99], [-2.8, 8.42, 7.99], [-3.44, 6.22, 8.5], [-0.67, 7.64, 8.5], [-6.21, 4.87, 10.06], [-3.44, 8.99, 10.06], [-2.77, 5.59, 10.76], [-5.54, 8.27, 10.76], [-4.86, 6.21, 11.35], [-2.09, 7.65, 11.35], [-7.64, 4.89, 12.8], [-4.87, 8.97, 12.8], [-5.54, 11.06, 13.41], [-2.77, 8.34, 13.41], [-3.42, 6.21, 14.13], [-0.65, 7.65, 14.13], [-6.19, 4.88, 15.57], [-3.42, 8.98, 15.57], [-2.77, 5.57, 16.29], [-5.54, 8.29, 16.29], [-4.87, 6.2, 16.9], [-2.1, 7.66, 16.9], [-7.64, 4.89, 18.35], [-4.87, 8.97, 18.35], [-5.54, 11.06, 18.96], [-2.77, 8.34, 18.96], [-3.42, 6.21, 19.68], [-0.65, 7.65, 19.68], [-6.19, 4.88, 21.12], [-3.42, 8.98, 21.12], [-2.77, 5.57, 21.84], [-5.54, 8.29, 21.84], [-4.87, 6.2, 22.45], [-2.1, 7.66, 22.45], [-7.64, 4.89, 23.88], [-4.88, 8.98, 23.89], [-5.55, 11.05, 24.52], [-2.78, 8.36, 24.49], [-3.44, 6.2, 25.14], [-0.66, 7.64, 25.16], [-6.17, 4.86, 26.69], [-3.43, 8.99, 26.69], [-2.77, 5.62, 27.21], [-5.53, 8.22, 27.28], [-4.75, 6.22, 27.87], [-2.0, 7.58, 27.77], [3.51, 4.84, 7.31], [0.74, 3.47, 7.31], [-0.03, 5.44, 7.99], [2.74, 2.87, 7.99], [-8.97, 6.22, 8.5], [-6.21, 7.64, 8.5], [-6.21, 10.41, 10.06], [2.1, 3.44, 10.06], [-8.31, 5.59, 10.76], [-0.01, 2.73, 10.76], [-10.4, 6.21, 11.35], [-7.63, 7.65, 11.35], [3.44, 4.89, 12.8], [0.67, 3.43, 12.8], [0.0, 5.52, 13.41], [2.77, 2.8, 13.41], [-8.96, 6.21, 14.13], [-6.19, 7.65, 14.13], [-6.19, 10.42, 15.57], [2.12, 3.44, 15.57], [-8.3, 5.57, 16.29], [0.0, 2.74, 16.29], [-10.41, 6.2, 16.9], [-7.64, 7.66, 16.9], [3.44, 4.89, 18.35], [0.67, 3.43, 18.35], [0.0, 5.52, 18.96], [2.77, 2.8, 18.96], [-8.96, 6.21, 19.68], [-6.19, 7.65, 19.68], [-6.19, 10.42, 21.12], [2.12, 3.44, 21.12], [-8.3, 5.57, 21.84], [0.0, 2.74, 21.84], [-10.41, 6.2, 22.45], [-7.64, 7.66, 22.45], [3.43, 4.9, 23.92], [0.67, 3.42, 23.93], [0.02, 5.5, 24.54], [2.77, 2.82, 24.54], [-8.97, 6.21, 25.19], [-6.2, 7.64, 25.19], [4.87, 4.86, 26.73], [2.14, 3.45, 26.8], [-8.28, 5.58, 27.28], [0.03, 2.7, 27.46], [-10.28, 6.16, 27.87], [-7.5, 7.55, 27.93], [-2.03, 4.84, 7.31], [-4.8, 3.47, 7.31], [-5.57, 5.44, 7.99], [-2.8, 2.87, 7.99], [2.1, 6.22, 8.5], [-0.67, 2.1, 8.5], [-0.67, 4.87, 10.06], [-3.44, 3.44, 10.06], [2.76, 5.59, 10.76], [-0.01, 8.27, 10.76], [0.68, 6.21, 11.35], [-2.09, 2.11, 11.35], [-2.1, 4.89, 12.8], [-4.87, 3.43, 12.8], [-5.54, 5.52, 13.41], [-2.77, 2.8, 13.41], [2.12, 6.21, 14.13], [-0.65, 2.11, 14.13], [-0.65, 4.88, 15.57], [-3.42, 3.44, 15.57], [2.77, 5.57, 16.29], [0.0, 8.29, 16.29], [0.67, 6.2, 16.9], [-2.1, 2.12, 16.9], [-2.1, 4.89, 18.35], [-4.87, 3.43, 18.35], [-5.54, 5.52, 18.96], [-2.77, 2.8, 18.96], [2.12, 6.21, 19.68], [-0.65, 2.11, 19.68], [-0.65, 4.88, 21.12], [-3.42, 3.44, 21.12], [2.77, 5.57, 21.84], [0.0, 8.29, 21.84], [0.67, 6.2, 22.45], [-2.1, 2.12, 22.45], [-2.08, 4.87, 23.9], [-4.86, 3.43, 23.89], [-5.54, 5.5, 24.49], [-2.76, 2.8, 24.53], [2.13, 6.21, 25.29], [-0.64, 2.11, 25.28], [-0.61, 4.87, 26.79], [-3.4, 3.45, 26.72], [2.77, 5.64, 27.48], [-0.01, 8.24, 27.23], [0.7, 6.3, 28.05], [-2.06, 2.18, 28.04], [-10.41, 5.34, 46.51], [4.02, 4.76, 45.98], [-3.69, 9.72, 45.86], [-5.27, 5.74, 45.3], [4.08, 4.7, 43.65], [-2.39, 8.39, 42.93], [-5.83, 9.07, 42.94], [-4.67, 7.91, 42.23], [-2.28, 8.28, 40.51], [-4.57, 7.82, 39.82], [-10.8, 5.73, 39.82], [-6.85, 7.34, 39.14], [-4.5, 7.73, 37.39], [-4.02, 10.03, 36.71], [-3.32, 6.57, 36.71], [-6.3, 9.56, 36.03], [-3.89, 9.87, 34.28], [-6.19, 9.42, 33.59], [-2.67, 8.73, 33.65], [-4.31, 4.76, 32.92], [-6.14, 9.5, 31.14], [-1.39, 7.5, 30.64], [-4.89, 8.27, 30.76], [-3.66, 7.02, 30.61], [-3.49, 3.95, 46.51], [-5.67, 3.37, 45.98], [-2.31, 2.79, 45.86], [1.65, 4.36, 45.3], [-5.61, 3.31, 43.65], [-1.0, 1.46, 42.93], [1.09, 7.69, 42.94], [2.25, 6.52, 42.23], [-0.9, 1.35, 40.51], [2.35, 6.43, 39.82], [-3.88, 4.35, 39.82], [0.07, 5.96, 39.14], [2.42, 6.34, 37.39], [-2.63, 3.1, 36.71], [3.6, 5.18, 36.71], [-4.91, 2.63, 36.03], [-2.43, 2.99, 34.33], [-4.68, 2.43, 33.59], [-1.28, 1.82, 33.67], [2.59, 3.35, 32.85], [-4.5, 2.3, 31.2], [-0.29, 0.7, 30.57], [2.04, 6.6, 30.34], [3.15, 5.38, 29.48], [-7.64, 8.11, 46.51], [1.25, 1.99, 45.98], [-6.46, 6.95, 45.86], [-2.5, 8.51, 45.3], [1.31, 1.92, 43.65], [-5.16, 5.62, 42.93], [-8.6, 6.3, 42.94], [-7.44, 5.14, 42.23], [-5.05, 5.51, 40.51], [-7.34, 5.04, 39.82], [-8.03, 8.51, 39.82], [-4.08, 10.11, 39.14], [-7.27, 4.96, 37.39], [-6.79, 7.26, 36.71], [-6.09, 3.79, 36.71], [-9.07, 6.79, 36.03], [-6.63, 7.12, 34.28], [-8.91, 6.59, 33.56], [-5.47, 5.94, 33.61], [-1.46, 7.59, 33.0], [-9.0, 6.51, 31.1], [-4.21, 4.75, 30.57], [-7.76, 5.35, 30.45], [-6.45, 4.21, 30.08], [-0.72, 6.72, 46.51], [-2.91, 6.15, 45.98], [0.46, 5.56, 45.86], [-1.12, 1.58, 45.3], [-2.84, 6.08, 43.65], [1.77, 4.24, 42.93], [-1.68, 4.92, 42.94], [-0.52, 3.75, 42.23], [1.87, 4.12, 40.51], [-0.42, 3.66, 39.82], [-1.11, 7.12, 39.82], [-2.7, 3.18, 39.14], [-0.35, 3.57, 37.39], [0.14, 5.88, 36.71], [0.83, 2.41, 36.71], [-2.14, 5.4, 36.03], [0.31, 5.68, 34.31], [-2.0, 5.28, 33.6], [1.44, 4.51, 33.59], [-0.17, 0.65, 32.93], [-1.79, 5.08, 31.2], [2.63, 3.31, 30.47], [-0.63, 4.06, 30.32], [0.5, 2.97, 29.44]], "largest_force_eV_per_A": 0.015}, "run_times": ["structure search with the learned potential PET-MAD and D3 (240 atoms): 657 s on 16 vCPUs (AMD EPYC).", "r²SCAN+rVV10 potentials and edges of a bulk crystal in our DFT code, 2 runs (4 to 12 atoms): 9 to 11 s each on 16 vCPUs (Intel Xeon).", "HSE06 band edges of a bulk crystal in our DFT code, 2 runs (4 to 12 atoms): 7 to 16 s each on 16 vCPUs (AMD EPYC).", "r²SCAN+rVV10 relaxation of a slab in our DFT code, 3 runs (96 to 240 atoms): 74 to 1,435 s each on 16 vCPUs (AMD EPYC).", "r²SCAN+rVV10 single point of a slab in our DFT code, 3 runs (96 to 240 atoms): 70 to 738 s each on 16 vCPUs (AMD EPYC, Intel Xeon)."]}